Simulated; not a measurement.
{"formula": "Ni5AlSi", "space_group": "P4/mmm", "property": "Bader charges", "method": {"name": "r²SCAN, with Bader's analysis of the density", "program": "our DFT code", "known_error": "In our tests on over 100 crystals, our DFT code's and VASP's mean charges of an element differed by 0.01 e in the median, and by about 0.3 e at most, in perchlorates, where our DFT code's match a calculation with all the electrons."}, "notes": ["A Bader charge is not an oxidation state: in a salt it's usually smaller, and in an alloy it also counts how the atoms share the space.", "Our own script averages the atoms' charges, and gives any maximum of the density on a bond between two like atoms of a non-metal or metalloid to those atoms.", "Electrons between the atoms, as in an electride, count as an atom's unless the density has a maximum there."], "caution": "The crystal's structure or ground state is in some doubt; see the notes after the results.", "structure": {"cell": {"a": 3.599, "c": 6.19}, "sites": [["Ni", "1a", 0, 0, 0], ["Ni", "4i", 0, 0.5, 0.28], ["Al", "1c", 0.5, 0.5, 0], ["Si", "1b", 0, 0, 0.5]], "relaxed_in": "r²SCAN", "starting_structure": "a guess, made by putting other elements into a known structure and scaling its cell"}, "values": {"mean_charges_e": {"Ni": -0.53, "Al": 2.01, "Si": 0.64}, "mean_basin_volumes_Å3": {"Ni": 12.9, "Al": 5.2, "Si": 10.4}}, "ground_state": {"method": "r²SCAN", "program": "our DFT code", "energy_above_hull_meV_per_atom": 68, "magnetic_order": "ferromagnetic", "kind_of_order_is_decided_in_this_method": false}, "notes_on_the_results": {"notes": ["The remaining notes are on the crystal's structure and ground state.", "The magnetic order is undecided, since the lowest states are too close to rank with confidence. DFT often gives a metal weak moments that the real one lacks, so this one's may not be real."]}, "run_times": {"this_property": ["Our DFT code, r²SCAN single point with Bader charges (7 atoms, 1,152 k-points, spin-polarised): 85 s on 4 vCPUs (AMD EPYC)."]}}